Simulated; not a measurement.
{"property": "how strain changes a point defect's energies", "host": "wurtzite GaN", "formula": "GaN", "defect": "O on a site of N paired with Zn on a site of Ga", "symbol": "O_N–Zn_Ga", "method": "Plane-wave PAW DFT, in a supercell of 156 sites with one k-point away from Γ, Gaussian smearing of 0.01 eV and no symmetry, at 0 K and without vibrations, dispersion or spin–orbit coupling. Each charge starts from its own lowest site, structure and spin, which a search of many sites, rebonded shapes and random moves had found in r²SCAN and HSE06, without strain and with an older build. HSE06 relaxed the atoms to 0.005 eV/Å without strain, and to 0.01 at each strain of the series. DD-r²SCAN and r²SCAN each moved the atoms again, without strain. Each method has its own lattice and elastic constants, and its cutoff's middle is 510 eV in HSE06, 570 eV in DD-r²SCAN and 570 eV in r²SCAN. DD-r²SCAN is a dielectric-dependent global hybrid on r²SCAN, whose 18.4% of exact exchange is the inverse of r²SCAN's optical permittivity. G₀W₀ gives only the slope of the host's gap, on r²SCAN's orbitals and lattice and among 6×6×2 k-points, and warned that its gap or screening isn't converged. Each relaxed cell was searched for lower electronic states. A strained one starts from the unstrained structure and magnetic order, so another form may come lower under strain. Dipoles come from the stress less the perfect supercell's, averaged over the defect's own symmetry.", "known_error": "Against measurements, and as a share of their mean size, HSE06 missed the volumes of 12 dopants in Si, Ge, GaAs and diamond by 20% on average, the pressure shifts of 16 levels in Si, Ge, GaAs and InP by 19%, and the traceless dipoles of 6 defects in Si and diamond by 26%, with every clear sign right. Most of those levels' shifts are largely the band's own. No other host was checked, and so no oxide or nitride.", "definitions": "Strain and stress are positive in tension. The conventional cell's a lies along x and its b in the plane of x and y, and tensors are listed as xx, yy, zz, yz, xz and xy. The elastic dipole is minus the formation energy's slope in the strain, with the atoms' chemical potentials fixed. The relaxation volume is that energy's slope in the pressure, where 1 Å³ is 6.24 meV/GPa. It's the crystal's change of volume at a fixed number of sites. An atom's listed neighbours are only its nearest, and may leave out bonds that are over about a tenth longer. Under biaxial strain the crystal is a film on the named plane with a free face, and under uniaxial stress a bar along the named direction with free sides, both by linear elasticity. Slopes are for the printed orientation under each equivalent plane or direction. The series takes at each sign the one that lowers the energy most, as if the defect could turn. The values hold only for the printed form and its copies under the host's symmetry. Any form on an unlike site or along an unlike bond (basal instead of along c, or the reverse) wasn't strained, though it can lie close in energy and have slopes of the other sign.", "notes": [], "host_crystal": {"space_group": "P6_3mc", "a_b_c_Å": {"HSE06": [3.185, 3.185, 5.178], "DD-r²SCAN": [3.171, 3.171, 5.157], "r²SCAN": [3.184, 3.184, 5.184]}, "volume_per_atom_Å3": {"HSE06": 11.37, "DD-r²SCAN": 11.23, "r²SCAN": 11.38}, "bulk_modulus_GPa": {"HSE06": 199, "DD-r²SCAN": 209, "r²SCAN": 196}, "elastic_constants_in_HSE06_GPa": {"C11": 368, "C12": 134, "C13": 96, "C33": 402, "C44": 101, "C66": 117}, "band_gap_eV": {"HSE06": 3.22, "DD-r²SCAN": 3.81, "r²SCAN": 2.37}, "gap_under_pressure_meV_per_GPa": {"HSE06": 38.6, "DD-r²SCAN": 37.6, "r²SCAN": 35.7, "G₀W₀": 46.2}}, "states": [{"charge": 0, "net_spin_μB": 0, "structure_in_HSE06": {"point_group_within_0.1_Å": "m", "in_words": "One O has 3 Ga at 1.96 to 1.98 Å and 1 Zn at 2.20 Å, and lies on a site of N, which in the perfect crystal has 4 neighbours at a mean 1.95 Å. One Zn has 3 N at 1.98 to 1.99 Å and 1 O at 2.20 Å, and lies on a site of Ga, which in the perfect crystal has 4 neighbours at a mean 1.95 Å.", "nearest_atoms_Å": ["Zn 0.90 0.52 0.36", "O -0.90 -0.52 -0.36", "Ga -0.80 -2.35 0.33", "Ga -2.44 0.48 0.33", "N 2.45 -0.50 -0.34", "N 0.79 2.37 -0.34", "Ga -0.80 -0.46 -2.33", "N 0.79 0.46 2.35"]}, "Bader_charges_and_volumes_in_HSE06": "O -1.36 e and 12.9 Å³; Zn +1.14 e and 10.6 Å³; the perfect host's Ga +1.69 e and 9.1 Å³; the perfect host's N -1.69 e and 13.7 Å³", "elastic_dipole_eV": {"HSE06": [2.4, 2.2, 1.8, 0.1, 0.1, 0.2], "DD-r²SCAN": [2.2, 2.1, 1.6, 0.0, 0.1, 0.2], "r²SCAN": [2.0, 1.9, 1.6, 0.0, 0.1, 0.1]}, "relaxation_volume_Å3": {"HSE06": 1.7, "DD-r²SCAN": 1.5, "r²SCAN": 1.5}, "slopes_of_the_formation_energy": {"meV_per_%_of_biaxial_strain": {"(0 0 1)": {"HSE06": -38, "DD-r²SCAN": -35, "r²SCAN": -31}}, "meV_per_%_of_strain_under_uniaxial_stress": {"[1 0 0], [1 1 0]": {"HSE06": -14, "DD-r²SCAN": -13, "r²SCAN": -12}, "[0 1 0]": {"HSE06": -10, "DD-r²SCAN": -9, "r²SCAN": -9}}}}], "agreement_of_the_methods": "Each of the defect's volumes and slopes has 3 methods. Of the 4 that aren't close to zero, they agree on every sign, and their range is a median 16% of the largest size.", "series_in_HSE06": {"hydrostatic_pressure": {"volume_change_%": [-1.5, 0.0, 1.5], "pressure_GPa": [3.09, 0.0, -2.88], "band_gap_eV": [3.341, 3.225, 3.11], "charge_0": {"change_in_formation_energy_meV": [31, 0, -33], "mean_distance_from_O_to_its_3_nearest_Ga_Å": [1.958, 1.968, 1.977], "mean_distance_from_Zn_to_its_3_nearest_N_Å": [1.973, 1.983, 1.993]}}, "biaxial_strain_on_(0 0 1)": {"strain_%": [-2.0, -1.0, 0.0, 1.0, 2.0], "stress_GPa": [-9.77, -4.71, 0.0, 4.37, 8.4], "volume_change_per_unit_strain": 1.52, "band_gap_eV": [3.321, 3.282, 3.225, 3.094, 2.944], "charge_0": {"change_in_formation_energy_meV": [58, 34, 0, -42, -91], "mean_distance_from_O_to_its_3_nearest_Ga_Å": [1.952, 1.96, 1.968, 1.975, 1.981], "mean_distance_from_Zn_to_its_3_nearest_N_Å": [1.965, 1.974, 1.983, 1.992, 2.0]}}, "uniaxial_stress_along_[1 0 0]_unless_another_is_named": {"strain_%": [-1.0, 0.0, 1.0], "stress_GPa": [-3.15, 0.0, 3.02], "volume_change_per_unit_strain": 0.52, "band_gap_eV": [3.206, 3.225, 3.166], "charge_0": {"direction": ["[0 1 0]", null, "[1 0 0]"], "change_in_formation_energy_meV": [9, 0, -16], "mean_distance_from_O_to_its_3_nearest_Ga_Å": [1.963, 1.968, 1.969], "mean_distance_from_Zn_to_its_3_nearest_N_Å": [1.979, 1.983, 1.986]}}}, "run_times": ["HSE06 relaxation and search for lower states of the perfect supercell, in the DFT code (156 atoms): 30 s on one H200.", "HSE06 relaxation and search for lower states, in the DFT code (156 atoms): 29 s on one H100.", "HSE06 relaxations and searches for lower states under strain of the perfect supercell, in the DFT code, 4 runs (156 atoms): 46 to 88 s each on one H200.", "HSE06 relaxations and searches for lower states under strain, in the DFT code (156 atoms): 182 s on one H100.", "DD-r²SCAN relaxation and search for lower states of the perfect supercell, in the DFT code (156 atoms): 40 s on one H200.", "DD-r²SCAN relaxation and search for lower states, in the DFT code (156 atoms): 38 s on one H100.", "r²SCAN relaxation and search for lower states of the perfect supercell, in the DFT code (156 atoms): 181 s on 8 vCPUs (AMD EPYC).", "r²SCAN relaxation and search for lower states, in the DFT code (156 atoms): 201 s on 8 vCPUs (AMD EPYC 9755)."]}